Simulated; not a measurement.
{"series": "Ordered monolayers: R = butyl; bare NiAl(110); 3.46 molecules per nm²", "what_changes": "the head", "about": "These values are gathered from the members' own records, and the series may have further members that aren't given here. A pair of members is compared in the methods that have both. The methods disagree on it if two put it in opposite orders, each by more than any stated margin, and it's otherwise too close to tell if one is within that margin. Signs are counted likewise. A percentage is null where the mean size is within the margin. Agreement between methods doesn't show that they're right.", "quantities": [{"quantity": "the energy of the equation, per molecule, in eV", "methods_and_checks": ["Plane-wave PAW DFT in VASP 6.6.1, at 0 K with no vibrations. rev-vdW-DF2 relaxed the structures, and r²SCAN+rVV10, optB88-vdW and BEEF-vdW are single points on those. These calculations missed our marks against measured monolayers, as their changes of work function are off by 69 to 87%, mostly too negative, and their energies are unchecked. A second, harder search of 55 random layers found a packing over 0.1 eV lower for 3 of them, by up to 0.3 eV (16%). It moved their changes of work function, which depend strongly on the packing, by about 0.14 eV (12%) on average, and by up to 1.6 eV."], "members": [{"member": "R–COOH → RCOO* + ½ H₂", "rev-vdW-DF2": -1.75, "r²SCAN+rVV10": -1.74, "optB88-vdW": -2.02, "BEEF-vdW": -1.52}, {"member": "R–C≡CH → RCC* + ½ H₂", "rev-vdW-DF2": -1.45, "r²SCAN+rVV10": -1.64, "optB88-vdW": -1.42, "BEEF-vdW": -0.93}, {"member": "R–NH₂ → RNH₂*", "rev-vdW-DF2": -1.13, "r²SCAN+rVV10": -1.19, "optB88-vdW": -1.26, "BEEF-vdW": -0.78}, {"member": "R–PO(OH)₂ → RPO₃* + H₂", "note": "The molecules have pulled 1 Al a cell out of the face, so they may go on to etch it.", "rev-vdW-DF2": -3.15, "r²SCAN+rVV10": -3.2, "optB88-vdW": -3.56, "BEEF-vdW": -2.8}, {"member": "R–PO(OH)₂ → RPO₃H* + ½ H₂", "rev-vdW-DF2": -2.54, "r²SCAN+rVV10": -2.59, "optB88-vdW": -2.83, "BEEF-vdW": -2.27}, {"member": "R–SH → RS* + ½ H₂", "rev-vdW-DF2": -1.45, "r²SCAN+rVV10": -1.5, "optB88-vdW": -1.55, "BEEF-vdW": -1.12}, {"member": "R–SO₃H → RSO₃* + ½ H₂", "rev-vdW-DF2": -2.13, "r²SCAN+rVV10": -2.15, "optB88-vdW": -2.43, "BEEF-vdW": -1.92}], "agreement": {"margin": 0.1, "all methods": {"on_each_member's_sign": {"agree": 7, "disagree": 0}, "on_each_pair's_order": {"agree": 19, "disagree": 1, "too_close_to_tell": 1}}, "r²SCAN+rVV10 against rev-vdW-DF2": {"on_each_member's_sign": {"agree": 7, "disagree": 0}, "on_each_pair's_order": {"agree": 19, "disagree": 0, "too_close_to_tell": 2}, "mean_difference": -0.0586, "mean_absolute_difference_as_percent_of_the_mean_size": 3.2, "mean_absolute_difference_in_changes_between_members_as_percent_of_their_mean_size": 7.6}, "optB88-vdW against rev-vdW-DF2": {"on_each_member's_sign": {"agree": 7, "disagree": 0}, "on_each_pair's_order": {"agree": 20, "disagree": 0, "too_close_to_tell": 1}, "mean_difference": -0.21, "mean_absolute_difference_as_percent_of_the_mean_size": 11.3, "mean_absolute_difference_in_changes_between_members_as_percent_of_their_mean_size": 21.1}, "BEEF-vdW against rev-vdW-DF2": {"on_each_member's_sign": {"agree": 7, "disagree": 0}, "on_each_pair's_order": {"agree": 20, "disagree": 0, "too_close_to_tell": 1}, "mean_difference": 0.323, "mean_absolute_difference_as_percent_of_the_mean_size": 16.6, "mean_absolute_difference_in_changes_between_members_as_percent_of_their_mean_size": 14.0}}}, {"quantity": "the change of work function, in eV", "methods_and_checks": ["Plane-wave PAW DFT in VASP 6.6.1, at 0 K with no vibrations. rev-vdW-DF2 relaxed the structures, and r²SCAN+rVV10, optB88-vdW and BEEF-vdW are single points on those. These calculations missed our marks against measured monolayers, as their changes of work function are off by 69 to 87%, mostly too negative, and their energies are unchecked. A second, harder search of 55 random layers found a packing over 0.1 eV lower for 3 of them, by up to 0.3 eV (16%). It moved their changes of work function, which depend strongly on the packing, by about 0.14 eV (12%) on average, and by up to 1.6 eV."], "members": [{"member": "R–COOH → RCOO* + ½ H₂", "rev-vdW-DF2": -1.54, "r²SCAN+rVV10": -1.67, "optB88-vdW": -1.53, "BEEF-vdW": -1.47}, {"member": "R–C≡CH → RCC* + ½ H₂", "rev-vdW-DF2": -1.41, "r²SCAN+rVV10": -1.53, "optB88-vdW": -1.38, "BEEF-vdW": -1.34}, {"member": "R–NH₂ → RNH₂*", "rev-vdW-DF2": -2.47, "r²SCAN+rVV10": -2.6, "optB88-vdW": -2.46, "BEEF-vdW": -2.45}, {"member": "R–PO(OH)₂ → RPO₃* + H₂", "note": "The molecules have pulled 1 Al a cell out of the face, so they may go on to etch it.", "rev-vdW-DF2": -1.74, "r²SCAN+rVV10": -1.85, "optB88-vdW": -1.73, "BEEF-vdW": -1.65}, {"member": "R–PO(OH)₂ → RPO₃H* + ½ H₂", "rev-vdW-DF2": -1.72, "r²SCAN+rVV10": -1.83, "optB88-vdW": -1.71, "BEEF-vdW": -1.66}, {"member": "R–SH → RS* + ½ H₂", "rev-vdW-DF2": -1.04, "r²SCAN+rVV10": -1.14, "optB88-vdW": -1.0, "BEEF-vdW": -0.95}, {"member": "R–SO₃H → RSO₃* + ½ H₂", "rev-vdW-DF2": -0.72, "r²SCAN+rVV10": -0.79, "optB88-vdW": -0.71, "BEEF-vdW": -0.64}], "agreement": {"margin": 0.3, "all methods": {"on_each_member's_sign": {"agree": 7, "disagree": 0}, "on_each_pair's_order": {"agree": 15, "disagree": 0, "too_close_to_tell": 6}}, "r²SCAN+rVV10 against rev-vdW-DF2": {"on_each_member's_sign": {"agree": 7, "disagree": 0}, "on_each_pair's_order": {"agree": 16, "disagree": 0, "too_close_to_tell": 5}, "mean_difference": -0.11, "mean_absolute_difference_as_percent_of_the_mean_size": 7.2, "mean_absolute_difference_in_changes_between_members_as_percent_of_their_mean_size": 3.6}, "optB88-vdW against rev-vdW-DF2": {"on_each_member's_sign": {"agree": 7, "disagree": 0}, "on_each_pair's_order": {"agree": 16, "disagree": 0, "too_close_to_tell": 5}, "mean_difference": 0.0171, "mean_absolute_difference_as_percent_of_the_mean_size": 1.1, "mean_absolute_difference_in_changes_between_members_as_percent_of_their_mean_size": 1.9}, "BEEF-vdW against rev-vdW-DF2": {"on_each_member's_sign": {"agree": 7, "disagree": 0}, "on_each_pair's_order": {"agree": 17, "disagree": 0, "too_close_to_tell": 4}, "mean_difference": 0.0686, "mean_absolute_difference_as_percent_of_the_mean_size": 4.5, "mean_absolute_difference_in_changes_between_members_as_percent_of_their_mean_size": 4.0}}}]}